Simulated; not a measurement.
{"property": "how strain changes a point defect's energies", "host": "4H-SiC", "formula": "SiC", "defect": "As on a site of Si paired with an interstitial C", "symbol": "As_Si–C_i", "method": "Plane-wave PAW DFT, in a supercell of 400 sites with one k-point at Γ, Gaussian smearing of 0.01 eV and no symmetry, at 0 K and without vibrations, dispersion or spin–orbit coupling. Each charge starts from its own lowest site, structure and spin, which a search of many sites, rebonded shapes and random moves had found in r²SCAN and HSE06, without strain and with an older build. HSE06 relaxed the atoms to 0.005 eV/Å without strain, and to 0.01 at each strain of the series. DD-r²SCAN and r²SCAN each moved the atoms again, without strain. Each method has its own lattice and elastic constants, and its cutoff's middle is 390 eV in HSE06, 450 eV in DD-r²SCAN and 450 eV in r²SCAN. DD-r²SCAN is a dielectric-dependent global hybrid on r²SCAN, whose 15.1% of exact exchange is the inverse of r²SCAN's optical permittivity. G₀W₀ gives only the slope of the host's gap, on r²SCAN's orbitals and lattice and among 6×6×2 k-points. Each relaxed cell was searched for lower electronic states, with an open shell's net spin held. A strained one starts from the unstrained structure and magnetic order, so another form may come lower under strain. Dipoles come from the stress less the perfect supercell's, averaged over the defect's own symmetry. Charged formation energies have Kumagai and Oba's correction, with r²SCAN's static permittivity and its slope in the strain. Their dipoles take the band edge's own slope, in place of the program's estimated offset.", "known_error": "Against measurements, and as a share of their mean size, HSE06 missed the volumes of 12 dopants in Si, Ge, GaAs and diamond by 20% on average, the pressure shifts of 16 levels in Si, Ge, GaAs and InP by 19%, and the traceless dipoles of 6 defects in Si and diamond by 26%, with every clear sign right. Most of those levels' shifts are largely the band's own. No other host was checked, and so no oxide or nitride.", "definitions": "Strain and stress are positive in tension. The conventional cell's a lies along x and its b in the plane of x and y, and tensors are listed as xx, yy, zz, yz, xz and xy. The elastic dipole is minus the formation energy's slope in the strain, with the atoms' chemical potentials fixed. The relaxation volume is that energy's slope in the pressure, where 1 Å³ is 6.24 meV/GPa. It's the crystal's change of volume at a fixed number of sites. An atom's listed neighbours are only its nearest, and may leave out bonds that are over about a tenth longer. A charged defect's values depend on where its electrons go, and have the Fermi level tied to the valence band's top unless they name the conduction band. Where a strain splits either edge, dipoles and slopes take its mean, while the series takes the highest valence state and the lowest conduction one. Under biaxial strain the crystal is a film on the named plane with a free face, and under uniaxial stress a bar along the named direction with free sides, both by linear elasticity. Slopes are for the printed orientation under each equivalent plane or direction. The series takes at each sign the one that lowers the energy most, as if the defect could turn. Each charge is oriented and turned by itself, so the difference of two charges' printed slopes needn't be a level's. The values hold only for the printed form and its copies under the host's symmetry. Any form on an unlike site or along an unlike bond (basal instead of along c, or the reverse) wasn't strained, though it can lie close in energy and have slopes of the other sign.", "notes": ["At the charge +1: Another spin lay close in the search, so the spin is uncertain.", "At the charge +1: In the search this pair lay above its separated parts at every Fermi level, so it isn't bound, and would last only while they can't move.", "By the search it can also take the charge +2 and +3, at which it wasn't strained."], "host_crystal": {"space_group": "P6_3mc", "a_b_c_Å": {"HSE06": [3.073, 3.073, 10.056], "DD-r²SCAN": [3.069, 3.069, 10.048], "r²SCAN": [3.078, 3.078, 10.077]}, "volume_per_atom_Å3": {"HSE06": 10.28, "DD-r²SCAN": 10.25, "r²SCAN": 10.33}, "bulk_modulus_GPa": {"HSE06": 233, "DD-r²SCAN": 235, "r²SCAN": 227}, "elastic_constants_in_HSE06_GPa": {"C11": 528, "C12": 115, "C13": 58, "C33": 577, "C44": 171, "C66": 207}, "band_gap_eV": {"HSE06": 3.15, "DD-r²SCAN": 3.51, "r²SCAN": 2.61}, "gap_under_pressure_meV_per_GPa": {"HSE06": 2.4, "DD-r²SCAN": 3.0, "r²SCAN": 2.2, "G₀W₀": 4.4}, "dipole_to_add_per_unit_charge_for_the_conduction_band_in_HSE06_eV": [-2.6, -2.6, 6.7, 0.0, 0.0, 0.0]}, "states": [{"charge": 1, "net_spin_μB": 2, "structure_in_HSE06": {"point_group_within_0.04_Å": "m", "in_words": "One As has 4 C at 1.82 to 1.93 Å, and lies 0.25 Å from a site of Si, which in the perfect crystal has 4 neighbours at a mean 1.88 Å. One C has 1 C at 1.35 Å, 1 Si at 1.79 Å and 1 As at 1.82 Å, and lies 0.63 Å from a site of C, which in the perfect crystal has 4 neighbours at a mean 1.88 Å. One C has 1 C at 1.35 Å and 2 Si at 1.79 Å, and lies 0.73 Å from a site of C, which in the perfect crystal has 4 neighbours at a mean 1.88 Å. The largest moments, in μB, are 0.56 on C, 0.51 on C, 0.11 on As and 0.10 on Si.", "nearest_atoms_Å": ["C 0.12 -0.07 -0.58", "C 1.09 -0.63 0.17", "As -1.21 0.70 0.41", "Si 0.65 -2.32 0.56", "Si 0.45 -0.26 -2.33", "Si 2.33 0.59 0.56", "C -2.67 -0.32 -0.23", "C -1.06 2.46 -0.23", "C -0.98 0.56 2.32"]}, "Bader_charges_and_volumes_in_HSE06": "As +1.53 e and 10.4 Å³; C -1.17 e and 10.7 Å³; C -1.44 e and 11.5 Å³; the perfect host's C -2.87 e and 16.3 Å³; the perfect host's Si +2.87 e and 4.3 Å³", "elastic_dipole_eV": {"HSE06": [28.4, 19.9, 17.1, -3.9, 6.8, -7.3], "DD-r²SCAN": [28.9, 20.2, 17.5, -4.1, 7.1, -7.5], "r²SCAN": [28.6, 20.0, 17.2, -4.0, 7.0, -7.4]}, "relaxation_volume_Å3": {"HSE06": 15.0, "DD-r²SCAN": 15.1, "r²SCAN": 15.5}, "relaxation_volume_with_the_Fermi_level_at_the_conduction_band_Å3": {"HSE06": 15.4, "DD-r²SCAN": 15.6, "r²SCAN": 15.9}, "slopes_of_the_formation_energy": {"meV_per_%_of_biaxial_strain": {"(0 0 1)": {"HSE06": -449, "DD-r²SCAN": -459, "r²SCAN": -456}}, "meV_per_%_of_strain_under_uniaxial_stress": {"[1 0 0], [0 1 0]": {"HSE06": -229, "DD-r²SCAN": -236, "r²SCAN": -234}, "[1 1 0]": {"HSE06": -75, "DD-r²SCAN": -79, "r²SCAN": -79}}}}, {"charge": 0, "net_spin_μB": 1, "structure_in_HSE06": {"point_group_within_0.04_Å": "m", "in_words": "One As has 4 C at 1.77 to 1.93 Å, and lies 0.47 Å from a site of Si, which in the perfect crystal has 4 neighbours at a mean 1.89 Å. One C has 1 C at 1.40 Å and 3 Si at 1.83 to 1.88 Å, and lies 0.48 Å from a site of C, which in the perfect crystal has 4 neighbours at a mean 1.88 Å. One C lies between the sites, with 1 C at 1.40 Å, 1 As at 1.77 Å and 1 Si at 1.99 Å. The host's other largest moves are C by 0.33 Å. The largest moments, in μB, are 0.35 on C and 0.12 on C.", "nearest_atoms_Å": ["As 0.00 -1.47 0.30", "C 0.00 1.18 -0.69", "C 0.00 0.29 0.39", "Si 0.00 0.81 -2.48", "Si 1.59 1.77 0.11", "Si -1.59 1.77 0.11", "C -1.61 -2.06 -0.53", "C 1.61 -2.06 -0.53", "C 0.00 -1.29 2.22", "Si 0.00 0.67 2.34"]}, "Bader_charges_and_volumes_in_HSE06": "As +1.41 e and 10.6 Å³; C -1.98 e and 12.7 Å³; C -1.15 e and 9.9 Å³", "elastic_dipole_eV": {"HSE06": [12.1, 37.1, 10.4, -6.9, 0.0, 0.0], "DD-r²SCAN": [12.3, 38.0, 10.6, -7.2, 0.0, 0.0], "r²SCAN": [12.1, 37.2, 10.7, -7.0, 0.0, 0.0]}, "relaxation_volume_Å3": {"HSE06": 13.7, "DD-r²SCAN": 13.8, "r²SCAN": 14.1}, "slopes_of_the_formation_energy": {"meV_per_%_of_biaxial_strain": {"(0 0 1)": {"HSE06": -472, "DD-r²SCAN": -484, "r²SCAN": -474}}, "meV_per_%_of_strain_under_uniaxial_stress": {"[1 0 0]": {"HSE06": -35, "DD-r²SCAN": -39, "r²SCAN": -40}, "[1 1 0], [0 1 0]": {"HSE06": -262, "DD-r²SCAN": -270, "r²SCAN": -265}}}}, {"charge": -1, "net_spin_μB": 0, "structure_in_HSE06": {"point_group_within_0.1_Å": "1", "in_words": "One As has 1 C at 1.74 Å and 3 C at 1.91 to 1.93 Å, and lies 0.42 Å from a site of Si, which in the perfect crystal has 4 neighbours at a mean 1.89 Å. One C has 1 C at 1.45 Å and 3 Si at 1.79 to 1.85 Å, and lies 0.53 Å from a site of C, which in the perfect crystal has 4 neighbours at a mean 1.88 Å. One C lies between the sites, with 1 C at 1.45 Å, 1 As at 1.74 Å and 2 Si at 1.93 to 1.99 Å. The host's other largest moves are Si by 0.36 Å and C by 0.32 Å.", "nearest_atoms_Å": ["As 0.03 -1.46 0.30", "C 0.08 1.19 -0.70", "C -0.10 0.27 0.40", "Si 0.04 0.79 -2.45", "Si 1.62 1.73 0.09", "Si -1.51 1.66 0.13", "C -1.56 -2.11 -0.52", "C 1.64 -2.08 -0.52", "C 0.04 -1.32 2.23", "Si 0.03 0.64 2.30"]}, "Bader_charges_and_volumes_in_HSE06": "As +1.44 e and 10.5 Å³; C -2.15 e and 12.8 Å³; C -1.50 e and 10.5 Å³", "elastic_dipole_eV": {"HSE06": [9.8, 37.7, 14.5, -5.2, -0.7, 0.5], "DD-r²SCAN": [10.2, 38.2, 15.1, -5.4, -0.8, 0.8], "r²SCAN": [10.3, 37.3, 14.7, -5.4, -0.9, 0.8]}, "relaxation_volume_Å3": {"HSE06": 14.2, "DD-r²SCAN": 14.4, "r²SCAN": 14.7}, "relaxation_volume_with_the_Fermi_level_at_the_conduction_band_Å3": {"HSE06": 13.8, "DD-r²SCAN": 13.9, "r²SCAN": 14.3}, "slopes_of_the_formation_energy": {"meV_per_%_of_biaxial_strain": {"(0 0 1)": {"HSE06": -446, "DD-r²SCAN": -456, "r²SCAN": -450}}, "meV_per_%_of_strain_under_uniaxial_stress": {"[1 0 0]": {"HSE06": -8, "DD-r²SCAN": -14, "r²SCAN": -18}, "[1 1 0]": {"HSE06": -266, "DD-r²SCAN": -274, "r²SCAN": -269}, "[0 1 0]": {"HSE06": -255, "DD-r²SCAN": -258, "r²SCAN": -253}}}}], "levels": [{"transition": "(+1/0)", "notes": ["These charges' lowest forms are different centres, on unlike sites. So this level and its shifts hold only if the defect can move from one to the other."], "above_the_valence_band_eV": {"HSE06": 1.69, "DD-r²SCAN": 1.95, "r²SCAN": 1.39}, "growth_of_its_distance_from_the_valence_band_meV_per_GPa": {"HSE06": -8, "DD-r²SCAN": -8, "r²SCAN": -9}, "growth_of_its_distance_from_the_conduction_band_meV_per_GPa": {"HSE06": 11, "DD-r²SCAN": 11, "r²SCAN": 11}}, {"transition": "(0/-1)", "above_the_valence_band_eV": {"HSE06": 2.14, "DD-r²SCAN": 2.32, "r²SCAN": 1.74}, "growth_of_its_distance_from_the_valence_band_meV_per_GPa": {"HSE06": 3, "DD-r²SCAN": 4, "r²SCAN": 4}, "growth_of_its_distance_from_the_conduction_band_meV_per_GPa": {"HSE06": -1, "DD-r²SCAN": -1, "r²SCAN": -1}}], "agreement_of_the_methods": "Each of the defect's volumes and slopes has 3 methods. Of the 17 that aren't close to zero, they agree on every sign, and their range is a median 3% of the largest size. They agree on the order of the charges' volumes.", "series_in_HSE06": {"hydrostatic_pressure": {"volume_change_%": [-1.5, 0.0, 1.5], "pressure_GPa": [3.6, 0.0, -3.38], "band_gap_eV": [3.154, 3.146, 3.137], "charge_+1": {"change_in_formation_energy_meV": [331, 0, -322], "the_same_at_the_conduction_band_meV": [339, 0, -331], "mean_distance_from_As_to_its_4_nearest_C_Å": [1.87, 1.879, 1.888], "mean_distance_from_C_to_its_1_nearest_C_Å": [1.348, 1.351, 1.354]}, "charge_0": {"change_in_formation_energy_meV": [301, 0, -294], "mean_distance_from_As_to_its_4_nearest_C_Å": [1.865, 1.872, 1.88], "mean_distance_from_C_to_its_1_nearest_C_Å": [1.393, 1.396, 1.399]}, "charge_-1": {"change_in_formation_energy_meV": [313, 0, -306], "mean_distance_from_As_to_its_4_nearest_C_Å": [1.863, 1.87, 1.878], "mean_distance_from_C_to_its_1_nearest_C_Å": [1.446, 1.449, 1.452]}, "(+1/0)_between_different_centres_above_the_valence_band_eV": [1.659, 1.689, 1.717], "(0/-1)_above_the_valence_band_eV": [2.153, 2.142, 2.129]}, "biaxial_strain_on_(0 0 1)": {"strain_%": [-2.0, -1.0, 0.0, 1.0, 2.0], "stress_GPa": [-13.71, -6.58, 0.0, 6.06, 11.62], "volume_change_per_unit_strain": 1.8, "band_gap_eV": [2.986, 3.073, 3.146, 3.145, 3.042], "rise_of_the_valence_top_beyond_its_mean_slope_meV": [14, 3, 0, 62, 158], "charge_+1": {"change_in_formation_energy_meV": [926, 457, 0, -383, -721], "the_same_at_the_conduction_band_meV": [766, 384, 0, -384, -825], "mean_distance_from_As_to_its_4_nearest_C_Å": [1.865, 1.872, 1.879, 1.886, 1.894], "mean_distance_from_C_to_its_1_nearest_C_Å": [1.346, 1.348, 1.351, 1.353, 1.356]}, "charge_0": {"change_in_formation_energy_meV": [940, 472, 0, -471, -939], "mean_distance_from_As_to_its_4_nearest_C_Å": [1.856, 1.864, 1.872, 1.881, 1.889], "mean_distance_from_C_to_its_1_nearest_C_Å": [1.394, 1.395, 1.396, 1.398, 1.399]}, "charge_-1": {"change_in_formation_energy_meV": [842, 433, 0, -511, -1059], "mean_distance_from_As_to_its_4_nearest_C_Å": [1.854, 1.862, 1.87, 1.879, 1.888], "mean_distance_from_C_to_its_1_nearest_C_Å": [1.451, 1.449, 1.449, 1.45, 1.45]}, "(+1/0)_between_different_centres_above_the_valence_band_eV": [1.703, 1.704, 1.689, 1.601, 1.472], "(0/-1)_above_the_valence_band_eV": [2.043, 2.103, 2.142, 2.102, 2.021]}, "uniaxial_stress_along_[1 0 0]_unless_another_is_named": {"strain_%": [-1.0, 0.0, 1.0], "stress_GPa": [-5.12, 0.0, 4.87], "volume_change_per_unit_strain": 0.71, "band_gap_eV": [3.04, 3.146, 3.068], "rise_of_the_valence_top_beyond_its_mean_slope_meV": [55, 0, 50], "charge_+1": {"direction": ["[1 1 0]", null, "[1 0 0]"], "change_in_formation_energy_meV": [129, 0, -181], "the_same_at_the_conduction_band_meV": [23, 0, -259], "mean_distance_from_As_to_its_4_nearest_C_Å": [1.875, 1.879, 1.881], "mean_distance_from_C_to_its_1_nearest_C_Å": [1.349, 1.351, 1.351]}, "charge_0": {"direction": ["[1 0 0]", null, "[1 1 0]"], "change_in_formation_energy_meV": [34, 0, -269], "mean_distance_from_As_to_its_4_nearest_C_Å": [1.867, 1.872, 1.875], "mean_distance_from_C_to_its_1_nearest_C_Å": [1.395, 1.396, 1.397]}, "charge_-1": {"direction": ["[1 0 0]", null, "[1 1 0]"], "change_in_formation_energy_meV": [-57, 0, -318], "mean_distance_from_As_to_its_4_nearest_C_Å": [1.865, 1.87, 1.872], "mean_distance_from_C_to_its_1_nearest_C_Å": [1.447, 1.449, 1.448]}, "(+1/0)_between_different_centres_above_the_valence_band_eV": [1.593, 1.689, 1.601], "(0/-1)_above_the_valence_band_eV": [2.051, 2.142, 2.092]}}, "run_times": ["HSE06 relaxation and search for lower states of the perfect supercell, in the DFT code (400 atoms): 36 s on one H200.", "HSE06 relaxation and search for lower states, in the DFT code, 3 runs (401 atoms): 35 to 46 s each on one H100.", "HSE06 relaxations and searches for lower states under strain of the perfect supercell, in the DFT code, 3 runs (400 atoms): 63 to 113 s each on one H200.", "HSE06 relaxations and searches for lower states under strain of the perfect supercell, in the DFT code (400 atoms): 61 s on one H100.", "HSE06 relaxations and searches for lower states under strain, in the DFT code, 3 runs (401 atoms): 223 to 321 s each on one H100.", "DD-r²SCAN relaxation and search for lower states of the perfect supercell, in the DFT code (400 atoms): 45 s on one H100.", "DD-r²SCAN relaxation and search for lower states, in the DFT code, 3 runs (401 atoms): 51 to 56 s each on one H100.", "r²SCAN relaxation and search for lower states of the perfect supercell, in the DFT code (400 atoms): 122 s on 16 vCPUs (AMD EPYC).", "r²SCAN relaxation and search for lower states, in the DFT code, 3 runs (401 atoms): 229 to 468 s each on 16 vCPUs (Intel Xeon 6975P-C, Intel Xeon Platinum 8488C)."]}